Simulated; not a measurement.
{"material": "Pnma Nb₂C(100) on P-3m1 AgScSe₂(10-12)", "family": "metals on semiconductors and insulators", "design": {"substrate": "AgScSe2", "film": "Nb2C", "fit": 1}, "method": "One abrupt interface between two stoichiometric slabs in vacuum, at 0 K, with the film strained to the substrate. Indices are on the axes of each space group's standard setting. Each crystal was relaxed beforehand in r²SCAN+rVV10 in VASP. The learned potential PET-MAD ranked its faces and endings, and with D3 chose the arrangement, and but for magnetic metals and some other magnets set the film's thinning and inner displacements and each slab's far face, which DFT holds as they are. r²SCAN+rVV10 in our DFT code (PAW, 480 eV, dipole correction) relaxed up to 6 Å on each side of the interface, and the same atoms of each slab alone, for up to three pairs of endings. The values are those of the pair with the highest work of separation less the cost of its two cuts, which is the potential's less what the bare slabs gain in DFT. Band edges are those of the unstrained bulk crystals in HSE06, plus any spin–orbit shift from r²SCAN in VASP, lined up by the atoms' potentials in each slab's middle, and followed to the interface along any field there.", "check_against_measurements": {"summary": "The barriers were compared with published measurements on 249 pairs, whatever face was measured and with a pair's two barriers related by its measured gap, and were 0.45 eV off for electrons and 0.53 for holes (root mean square), with the largest misses on wide gaps. Their differences between two substrates under one metal beat predicting none, though for electrons only narrowly without the gaps of over 5 eV, but those between two metals on one substrate didn't: they were 0.44 eV off against 0.38, though 70% of those measured at 0.2 eV or more had the right sign. The works were compared with those of 62 pairs, mostly from liquid drops on ceramics or glass and then raised by 28% (the median by which the solid metals' calculated surface energies exceed their liquids' measured surface tensions), and were 0.76 J/m² too high on average, most of all on nitrides, SiC and diamond, and their differences were worse than predicting none (1.04 against 0.54 J/m²). The dipole is unchecked. Where two metals' barriers were calculated to differ by 0.65 eV or more, the measured difference was typically a third of that, so a ranking of metals is the calculation's, and may not hold in real contacts. The 25 electron barriers that were calculated at 0.6 eV or less, with 1.5 eV or more for holes, were 0.5 eV too low on average. About a fifth of the library was added after this comparison: most of its magnets, ordered alloys and semimetals, every crystal of over 24 atoms, and those with Pr, Nd or a noble gas. Eleven electron barriers with those metals, seven of them Cr's, were then 0.77 eV off, or 0.43 without Cr on BN, which was 2.2 eV too low. Three more were stopped unfinished.", "properties": {"electron barrier": {"bar": "missed, with an error in a change of substrate of 0.63 eV, against a bar of 0.40 and 1.31 for predicting no change", "least_change_taken_as_resolved": "0.65 eV"}, "hole barrier": {"bar": "missed, with an error in a change of substrate of 0.80 eV, against a bar of 0.40 and 1.71 for predicting no change", "least_change_taken_as_resolved": "0.8 eV"}}, "failed": {"a barrier's change between two metals on one substrate": "an error of 0.44 eV, against a bar of 0.40 and 0.38 for predicting no change", "work of separation": "an error in a change of 1.04 J/m², against a bar of 0.45 and 0.54 for predicting no change"}}, "known_limit": "Against measurements of liquid metals on crystals with a gap, this method's works of separation did worse than predicting no change. They are those of ideal, clean faces, and can be many times the measured ones, above all on diamond, SiC and nitrides.", "warnings": ["Nothing tests how far the two crystals would react in time, or whether this interface could be grown. Other faces, endings or oxygen contents can give very different values."], "caution": "Some of these results are doubtful; see the notes after them.", "substrate": {"formula": "AgScSe2", "space_group": "P-3m1", "lattice_lengths_A": [3.885, 3.885, 6.591], "face": "(10-12)", "cells_in_the_ending": 1, "outer_planes_before_relaxing": "Se, AgSc at 0.3 Å, Se at 0.6 Å, Se at 2.4 Å", "on_the_relaxed_bare_face": "each element's outermost atom lies at a depth of 0.0 Å for Se, 0.5 Å for Sc and 1.0 Å for Ag", "hse06_gap_eV": 1.35, "r2scan_rvv10_gap_without_spin_orbit_coupling_eV": 0.91, "spin_orbit_coupling_included": true, "bare_ionisation_energy_eV": 5.47, "bare_electron_affinity_eV": 4.12}, "film": {"formula": "Nb2C", "space_group": "Pnma", "lattice_lengths_A": [10.951, 3.088, 4.964], "face": "(100)", "cells_in_the_ending": 1, "outer_planes_before_relaxing": "Nb, C at 0.9 Å, Nb at 1.7 Å, Nb at 2.7 Å", "on_the_relaxed_bare_face": "each element's outermost atom lies at a depth of 0.0 Å for Nb and 0.6 Å for C", "note": "The lattice lengths are the unstrained crystal's, and the bare levels the strained film's.", "bare_work_function_eV": 3.56}, "fit": "5 cells of Nb₂C(100) on 2 of AgScSe₂(10-12), with [02-1] along [1-210], in 73.2 Å² and 170 atoms; the film is strained by −1.5% and −3.1% in the plane and +1.8% along its normal", "values": {"electron_barrier_eV": 0.44, "hole_barrier_eV": 0.92, "work_of_separation_J_per_m2": 2.08, "shortest_distance_across_A": 2.42, "interface_dipole_eV": -1.0}, "standard_errors": {"work_of_separation_J_per_m2": 0.03, "electron_barrier_eV": 0.09, "hole_barrier_eV": 0.09, "interface_dipole_eV": 0.13}, "definitions": {"electron_barrier_eV": "The substrate's conduction edge less the Fermi level.", "hole_barrier_eV": "The Fermi level less the substrate's valence edge.", "work_of_separation_J_per_m2": "The energy to part the interface into two relaxed slabs, with the film still strained.", "shortest_distance_across_A": "The shortest distance between an atom of the substrate and one of the film.", "interface_dipole_eV": "How far joining raises the film's levels against the substrate's, from where a common vacuum level puts them.", "standard_errors": "Rough allowances for tied endings, a field in a slab, charge in r²SCAN's bands or a semimetal's gap on the k-mesh. They aren't statistical, and leave out the method's own error."}, "search": ["the learned potential PET-MAD, with D3's dispersion, relaxed 32 placings of 2 pairs of endings, and has a work of separation of 2.19 J/m² for this one", "AgScSe₂ ends, before relaxing and in one cell of its face, in Se, AgSc at 0.3 Å, Se at 0.6 Å, Se at 2.4 Å", "Nb₂C ends, before relaxing and in one cell of its face, in Nb, C at 0.9 Å, Nb at 1.7 Å, Nb at 2.7 Å"], "other_endings": ["in the same DFT with Nb₂C ending in another arrangement of the same planes, which ranks 0.09 J/m² behind: electron barrier 0.62 eV, hole barrier 0.73 eV, dipole −1.26 eV and work of separation 2.13 J/m², with a bare work function of 3.48 eV for Nb₂C and C–Sc nearest across (its joined cell's furthest atom, of Ag, moved 2.05 Å; less sure, for a rearranged joined cell and a rearranged bare slab)", "another pair of endings ties with the first, in this ranking or in the potential's alone, so its values could have come first"], "bonding": "shortest distance across 2.42 Å (C–Ag, the film's atom first); contacts within 1.17 times their covalent radii and 0.7 Å of both atoms' shortest: C–Ag 1.4 per nm² at 2.42 Å, Nb–Se 10.9 per nm² at 2.63–2.90 Å, Nb–Ag 8.2 per nm² at 2.83–3.12 Å, C–Sc 1.4 per nm² at 2.86 Å, Nb–Sc 5.5 per nm² at 3.02–3.16 Å", "structure": {"cell_A": [[-7.77, 0.0, 0.0], [-3.885, -9.419, 0.0], [0.0, 0.0, 53.76]], "symbols": "Se Ag Sc Se Se Ag Sc Se Se Ag Sc Se Se Ag Sc Se Se Ag Sc Se Se Ag Sc Se Se Ag Sc Se Se Ag Sc Se Se Ag Sc Se Se Ag Sc Se Se Ag Sc Se Se Ag Sc Se Se Ag Sc Se Se Ag Sc Se Se Ag Sc Se Se Ag Sc Se Se Ag Sc Se Se Ag Sc Se Se Ag Sc Se Se Ag Sc Se Nb C Nb Nb C Nb Nb C Nb Nb C Nb Nb C Nb Nb C Nb Nb C Nb Nb C Nb Nb C Nb Nb C Nb Nb C Nb Nb C Nb Nb C Nb Nb C Nb Nb C Nb Nb C Nb Nb C Nb Nb C Nb Nb C Nb Nb C Nb Nb C Nb Nb C Nb Nb C Nb Nb C Nb Nb C Nb Nb C Nb Nb C Nb Nb C Nb Nb C Nb Nb C Nb", "substrate_atoms": 80, "positions_from_the_learned_potential_A": [[-5.83, -5.64, 7.39], [-5.83, -2.47, 8.08], [-7.77, -7.43, 7.85], [-5.83, -9.31, 7.74], [-7.77, -3.26, 9.77], [-7.78, -0.4, 9.89], [-5.83, -5.13, 10.0], [-7.77, -7.0, 10.41], [-5.83, -0.82, 12.09], [-5.83, -7.41, 12.4], [-7.77, -2.7, 12.4], [-5.83, -4.57, 12.72], [-3.89, -7.84, 14.45], [-7.77, -5.0, 14.76], [-5.83, -0.29, 14.76], [-7.77, -2.17, 15.07], [-5.83, -5.43, 16.8], [-5.83, -2.6, 17.11], [-7.77, -7.31, 17.11], [-5.83, -9.19, 17.43], [-3.89, -3.03, 19.15], [-7.77, -0.2, 19.47], [-5.83, -4.9, 19.47], [-7.77, -6.78, 19.78], [-5.83, -0.62, 21.51], [-5.83, -7.21, 21.82], [-7.77, -2.5, 21.82], [-5.83, -4.38, 22.14], [-3.89, -7.64, 23.86], [-7.77, -4.81, 24.18], [-5.83, -0.1, 24.18], [-7.76, -1.96, 24.49], [-5.82, -5.25, 26.18], [-5.92, -2.4, 26.57], [-7.8, -7.17, 26.41], [-5.8, -8.93, 26.82], [-4.14, -2.99, 28.83], [-2.76, -0.76, 29.01], [-5.88, -4.91, 28.74], [-7.81, -6.66, 28.99], [-9.71, -5.64, 7.39], [-1.95, -2.47, 8.08], [-3.89, -7.43, 7.85], [-9.71, -9.31, 7.74], [-3.89, -3.26, 9.77], [-3.89, -0.4, 9.89], [-9.71, -5.13, 10.0], [-3.88, -7.0, 10.41], [-1.94, -0.82, 12.09], [-9.71, -7.41, 12.4], [-3.89, -2.7, 12.4], [-1.94, -4.57, 12.72], [-7.77, -7.84, 14.45], [-3.89, -5.0, 14.76], [-1.94, -0.29, 14.76], [-3.89, -2.17, 15.07], [-9.71, -5.43, 16.8], [-1.94, -2.6, 17.11], [-3.89, -7.31, 17.11], [-9.71, -9.19, 17.43], [-7.77, -3.03, 19.15], [-3.89, -0.2, 19.47], [-9.71, -4.9, 19.47], [-3.89, -6.78, 19.78], [-1.94, -0.62, 21.51], [-9.71, -7.21, 21.82], [-3.89, -2.5, 21.82], [-1.94, -4.38, 22.14], [-7.77, -7.64, 23.86], [-3.89, -4.81, 24.18], [-1.94, -0.1, 24.18], [-3.9, -1.96, 24.52], [-9.69, -5.13, 26.28], [-1.92, -2.38, 26.45], [-3.82, -7.12, 26.52], [-9.72, -8.98, 26.91], [-7.73, -2.6, 28.88], [-9.37, -9.28, 29.87], [-9.62, -4.49, 28.94], [-3.7, -6.52, 29.28], [-8.91, -3.68, 46.37], [-1.5, -1.76, 45.77], [-7.31, -1.71, 44.88], [-2.29, -2.69, 43.78], [-1.93, -4.62, 42.93], [-0.78, -0.88, 42.08], [-8.95, -3.7, 41.06], [-3.92, -9.38, 40.19], [-7.43, -1.88, 39.3], [-2.38, -2.82, 38.26], [-8.19, -2.78, 37.37], [-0.79, -0.87, 36.5], [-8.93, -3.7, 35.46], [-1.53, -1.77, 34.62], [-7.33, -1.73, 33.77], [-2.25, -2.65, 32.67], [-9.63, -4.52, 31.68], [-0.74, -0.87, 31.06], [-4.24, -7.45, 46.37], [-4.61, -5.52, 45.77], [-2.65, -5.48, 44.88], [-5.4, -6.45, 43.78], [-5.04, -8.38, 42.93], [-3.89, -4.65, 42.08], [-4.29, -7.47, 41.06], [-3.14, -3.73, 40.19], [-2.77, -5.65, 39.3], [-5.49, -6.59, 38.26], [-3.53, -6.55, 37.37], [-3.9, -4.63, 36.5], [-4.27, -7.47, 35.48], [-4.64, -5.54, 34.63], [-2.67, -5.48, 33.77], [-5.36, -6.43, 32.71], [-4.99, -8.38, 31.81], [-3.89, -4.56, 31.15], [-3.47, -1.8, 46.37], [-7.72, -9.29, 45.77], [-5.76, -9.25, 44.88], [-4.62, -0.8, 43.78], [-4.26, -2.73, 42.93], [-7.0, -8.42, 42.08], [-3.51, -1.82, 41.06], [-6.25, -7.5, 40.19], [-5.88, -9.41, 39.3], [-4.71, -0.93, 38.26], [-2.75, -0.9, 37.37], [-7.01, -8.4, 36.5], [-3.49, -1.81, 35.47], [-7.74, -9.31, 34.61], [-5.79, -9.27, 33.75], [-4.57, -0.71, 32.62], [-4.21, -2.65, 31.9], [-6.88, -8.24, 31.03], [-6.58, -5.57, 46.37], [-6.94, -3.64, 45.77], [-4.98, -3.6, 44.88], [-7.73, -4.57, 43.78], [-7.37, -6.5, 42.93], [-6.22, -2.77, 42.08], [-6.62, -5.58, 41.06], [-5.47, -1.85, 40.19], [-5.1, -3.76, 39.3], [-7.82, -4.7, 38.26], [-5.86, -4.67, 37.37], [-6.23, -2.75, 36.5], [-6.6, -5.57, 35.47], [-6.97, -3.66, 34.61], [-5.01, -3.6, 33.78], [-7.68, -4.5, 32.62], [-7.33, -6.44, 31.91], [-6.08, -2.66, 31.01], [-9.68, -9.33, 46.37], [-10.05, -7.41, 45.77], [-8.09, -7.36, 44.88], [-10.84, -8.34, 43.78], [-6.59, -0.85, 42.93], [-9.33, -6.54, 42.08], [-9.73, -9.35, 41.06], [-8.58, -5.61, 40.19], [-8.21, -7.53, 39.3], [-10.93, -8.47, 38.26], [-8.97, -8.44, 37.37], [-9.34, -6.52, 36.5], [-9.7, -9.36, 35.46], [-10.09, -7.43, 34.63], [-8.11, -7.37, 33.79], [-10.83, -8.34, 32.7], [-6.57, -0.83, 31.81], [-9.32, -6.53, 31.16]], "relaxed_positions_A": [[-5.83, -5.64, 7.39], [-5.83, -2.47, 8.08], [-7.77, -7.43, 7.85], [-5.83, -9.31, 7.74], [-7.77, -3.26, 9.77], [-7.78, -0.4, 9.89], [-5.83, -5.13, 10.0], [-7.77, -7.0, 10.41], [-5.83, -0.82, 12.09], [-5.83, -7.41, 12.4], [-7.77, -2.7, 12.4], [-5.83, -4.57, 12.72], [-3.89, -7.84, 14.45], [-7.77, -5.0, 14.76], [-5.83, -0.29, 14.76], [-7.77, -2.17, 15.07], [-5.83, -5.43, 16.8], [-5.83, -2.6, 17.11], [-7.77, -7.31, 17.11], [-5.83, -9.19, 17.43], [-3.89, -3.03, 19.15], [-7.77, -0.2, 19.47], [-5.83, -4.9, 19.47], [-7.77, -6.78, 19.78], [-5.83, -0.62, 21.51], [-5.83, -7.21, 21.82], [-7.77, -2.5, 21.82], [-5.83, -4.38, 22.14], [-3.89, -7.64, 23.86], [-7.77, -4.81, 24.18], [-5.83, -0.1, 24.18], [-7.77, -1.98, 24.49], [-5.85, -5.27, 26.24], [-5.98, -2.41, 26.61], [-7.8, -7.16, 26.39], [-5.82, -8.96, 26.8], [-4.16, -3.08, 28.79], [-2.76, -0.84, 29.07], [-5.98, -4.97, 28.89], [-7.9, -6.76, 28.96], [-9.71, -5.64, 7.39], [-1.95, -2.47, 8.08], [-3.89, -7.43, 7.85], [-9.71, -9.31, 7.74], [-3.89, -3.26, 9.77], [-3.89, -0.4, 9.89], [-9.71, -5.13, 10.0], [-3.88, -7.0, 10.41], [-1.94, -0.82, 12.09], [-9.71, -7.41, 12.4], [-3.89, -2.7, 12.4], [-1.94, -4.57, 12.72], [-7.77, -7.84, 14.45], [-3.89, -5.0, 14.76], [-1.94, -0.29, 14.76], [-3.89, -2.17, 15.07], [-9.71, -5.43, 16.8], [-1.94, -2.6, 17.11], [-3.89, -7.31, 17.11], [-9.71, -9.19, 17.43], [-7.77, -3.03, 19.15], [-3.89, -0.2, 19.47], [-9.71, -4.9, 19.47], [-3.89, -6.78, 19.78], [-1.94, -0.62, 21.51], [-9.71, -7.21, 21.82], [-3.89, -2.5, 21.82], [-1.94, -4.38, 22.14], [-7.77, -7.64, 23.86], [-3.89, -4.81, 24.18], [-1.94, -0.1, 24.18], [-3.9, -1.98, 24.51], [-9.72, -5.15, 26.21], [-1.96, -2.35, 26.56], [-3.84, -7.14, 26.55], [-9.73, -9.02, 26.89], [-7.78, -2.66, 28.94], [-9.33, -9.3, 29.83], [-9.67, -4.58, 28.85], [-3.75, -6.59, 29.31], [-8.88, -3.64, 46.4], [-1.47, -1.72, 45.8], [-7.28, -1.67, 44.92], [-2.26, -2.65, 43.81], [-1.9, -4.58, 42.97], [-0.75, -0.84, 42.12], [-8.92, -3.66, 41.09], [-3.89, -9.34, 40.22], [-7.4, -1.84, 39.33], [-2.35, -2.78, 38.29], [-8.16, -2.74, 37.4], [-0.76, -0.83, 36.54], [-8.88, -3.64, 35.48], [-1.49, -1.72, 34.64], [-7.29, -1.68, 33.78], [-2.23, -2.62, 32.69], [-9.59, -4.48, 31.71], [-0.74, -0.88, 31.11], [-4.21, -7.41, 46.4], [-4.58, -5.48, 45.8], [-2.62, -5.44, 44.92], [-5.37, -6.41, 43.81], [-5.01, -8.34, 42.97], [-3.86, -4.61, 42.12], [-4.26, -7.43, 41.09], [-3.11, -3.69, 40.22], [-2.74, -5.6, 39.33], [-5.46, -6.55, 38.29], [-3.5, -6.51, 37.4], [-3.87, -4.59, 36.54], [-4.24, -7.41, 35.51], [-4.59, -5.48, 34.65], [-2.61, -5.43, 33.81], [-5.34, -6.41, 32.74], [-4.98, -8.34, 31.83], [-3.86, -4.55, 31.15], [-3.44, -1.76, 46.4], [-7.69, -9.25, 45.8], [-5.73, -9.21, 44.92], [-4.59, -0.76, 43.81], [-4.23, -2.69, 42.97], [-6.97, -8.38, 42.12], [-3.48, -1.78, 41.09], [-6.22, -7.46, 40.22], [-5.85, -9.37, 39.33], [-4.68, -0.89, 38.29], [-2.72, -0.86, 37.4], [-6.98, -8.36, 36.54], [-3.46, -1.76, 35.49], [-7.71, -9.26, 34.62], [-5.74, -9.21, 33.8], [-4.55, -0.64, 32.6], [-4.17, -2.6, 31.91], [-6.84, -8.21, 31.01], [-6.55, -5.53, 46.4], [-6.91, -3.6, 45.8], [-4.95, -3.56, 44.92], [-7.7, -4.53, 43.81], [-7.34, -6.46, 42.97], [-6.19, -2.73, 42.12], [-6.59, -5.54, 41.09], [-5.44, -1.81, 40.22], [-5.07, -3.72, 39.33], [-7.79, -4.66, 38.29], [-5.83, -4.63, 37.4], [-6.2, -2.71, 36.54], [-6.57, -5.52, 35.48], [-6.93, -3.61, 34.62], [-4.95, -3.54, 33.79], [-7.62, -4.44, 32.57], [-7.29, -6.4, 31.91], [-6.01, -2.58, 30.95], [-9.65, -9.29, 46.4], [-10.02, -7.37, 45.8], [-8.06, -7.32, 44.92], [-10.81, -8.3, 43.81], [-6.56, -0.81, 42.97], [-9.3, -6.5, 42.12], [-9.7, -9.31, 41.09], [-8.55, -5.57, 40.22], [-8.18, -7.49, 39.33], [-10.9, -8.43, 38.29], [-8.94, -8.4, 37.4], [-9.31, -6.48, 36.54], [-9.67, -9.3, 35.48], [-10.05, -7.37, 34.65], [-8.07, -7.3, 33.79], [-10.82, -8.29, 32.71], [-6.54, -0.76, 31.81], [-9.29, -6.48, 31.18]], "largest_force_eV_per_A": 0.048}, "notes_on_the_results": {"warnings": ["The joined cell has rearranged, moving an atom of Ag in AgScSe₂ by 2.5 Å, and another search could end elsewhere.", "Alone, the slab of AgScSe₂ has rearranged, moving an atom of Ag by 2.5 Å. Its bare levels are that slab's, and the work is measured against it."]}, "run_times": ["structure search with the learned potential PET-MAD and D3 (170 atoms): 238 s on 16 vCPUs (Intel Xeon).", "r²SCAN+rVV10 potentials and edges of a bulk crystal in our DFT code (4 atoms): 3 s on 16 vCPUs (AMD EPYC).", "HSE06 band edges of a bulk crystal in our DFT code (4 atoms): 14 s on 16 vCPUs (AMD EPYC).", "r²SCAN+rVV10 relaxation of a slab in our DFT code, 5 runs (80 to 170 atoms): 121 to 1,281 s each on 16 vCPUs (Intel Xeon).", "r²SCAN+rVV10 single point of a slab in our DFT code, 2 runs (170 atoms): 418 to 842 s each on 60 vCPUs (AMD EPYC, Intel Xeon).", "r²SCAN+rVV10 single point of a slab in our DFT code, 3 runs (80 to 90 atoms): 256 to 406 s each on 16 vCPUs (Intel Xeon)."]}